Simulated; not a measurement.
{"material": "Fd-3m La₂Hf₂O₇(110) on R-3m SnSb₂Te₄(0001)", "family": "junctions of semiconductors and insulators", "design": {"substrate": "SnSb2Te4", "film": "La2Hf2O7", "fit": 1}, "method": "One abrupt interface between two stoichiometric slabs in vacuum, at 0 K, with the film strained to the substrate. Indices are on the axes of each space group's standard setting. Each crystal was relaxed beforehand in r²SCAN+rVV10 in VASP. The learned potential PET-MAD ranked its faces and endings, and with D3 chose the arrangement, and but for magnetic metals and some other magnets set the film's thinning and inner displacements and each slab's far face, which DFT holds as they are. r²SCAN+rVV10 in our DFT code (PAW, 480 eV, dipole correction) relaxed up to 6 Å on each side of the interface, and the same atoms of each slab alone, for up to three pairs of endings. The values are those of the pair with the highest work of separation less the cost of its two cuts, which is the potential's less what the bare slabs gain in DFT. Band edges are those of the unstrained bulk crystals in HSE06, plus any spin–orbit shift from r²SCAN in VASP, lined up by the atoms' potentials in each slab's middle, and followed to the interface along any field there.", "check_against_measurements": {"summary": "The valence offsets were compared with published measurements on 103 pairs, whatever face was measured, and the conduction offsets on 40, many of them derived from measured gaps. They were 0.91 and 0.93 eV off (root mean square). Half of the valence offsets were within 0.38 eV, but 19 missed by over 1 eV, and the worst by 3.9 eV. Sorted afterwards, those with a face that is said to be made neutral by a partly filled plane, or with a warning of a field, did no better than predicting no change, and those with a gap of over 6 eV were about 1.2 eV off. The work and the dipole are unchecked. About a fifth of the library was added after this comparison: most of its magnets, ordered alloys and semimetals, every crystal of over 24 atoms, and those with Pr, Nd or a noble gas.", "properties": {"valence offset": {"bar": "missed, with a mean error in a change of 0.92 eV, against a bar of 0.35 and 1.76 for predicting no change", "least_change_taken_as_resolved": "0.95 eV"}, "conduction offset": {"bar": "missed, with a mean error in a change of 0.70 eV, against a bar of 0.35 and 1.42 for predicting no change", "least_change_taken_as_resolved": "0.95 eV"}}}, "known_limit": "Our DFT code often warns that a k-mesh, which is shifted off Γ, lacks the crystal's symmetry. For 107 bulk crystals with that warning, the HSE06 gaps were within 0.1 eV of VASP's. Its effect on the slabs is untested.", "warnings": ["Spin–orbit coupling may close or invert SnSb₂Te₄'s gap, which these edges don't allow for, so they may be out by a few tenths of an eV.", "Nothing tests how far the two crystals would react in time, or whether this interface could be grown. Other faces, endings or oxygen contents can give very different values."], "caution": "Some of these results are doubtful; see the notes after them.", "substrate": {"formula": "SnSb2Te4", "space_group": "R-3m", "lattice_lengths_A": [4.333, 4.333, 42.31], "face": "(0001)", "cells_in_the_ending": 1, "outer_planes_before_relaxing": "Te, Sb at 1.7 Å", "on_the_relaxed_bare_face": "each element's outermost atom lies at a depth of 0.0 Å for Te, 1.7 Å for Sb and 5.5 Å for Sn", "hse06_gap_eV": 0.22, "r2scan_rvv10_gap_without_spin_orbit_coupling_eV": 0.43, "spin_orbit_coupling_included": true, "bare_ionisation_energy_eV": 4.78, "bare_electron_affinity_eV": 4.56}, "film": {"formula": "La2Hf2O7", "space_group": "Fd-3m", "lattice_lengths_A": [10.736, 10.736, 10.736], "face": "(110)", "cells_in_the_ending": 1, "outer_planes_before_relaxing": "O₂, LaHf at 0.3 Å, O₂ at 0.7 Å, La₂Hf₂O₆ at 2.2 Å (the cut goes through a plane of O₄, and leaves it partly filled, with O₂)", "on_the_relaxed_bare_face": "each element's outermost atom lies at a depth of 0.0 Å for O, 0.2 Å for La and 0.4 Å for Hf", "note": "The lattice lengths are the unstrained crystal's, and the bare levels the strained film's.", "hse06_gap_eV": 5.9, "r2scan_rvv10_gap_without_spin_orbit_coupling_eV": 4.76, "spin_orbit_coupling_included": true, "bare_ionisation_energy_eV": 6.69, "bare_electron_affinity_eV": 0.79}, "fit": "2 cells of La₂Hf₂O₇(110) on 10 of SnSb₂Te₄(0001), with [1-10] along [10-10], in 162.6 Å² and 360 atoms; the film is strained by +0.9% and −1.1% in the plane and +0.1% along its normal", "values": {"valence_offset_eV": -1.93, "conduction_offset_eV": 3.76, "work_of_separation_J_per_m2": 0.27, "shortest_distance_across_A": 3.19, "interface_dipole_eV": -0.02, "alignment": "straddling (type I), with the lower conduction edge in SnSb₂Te₄ and the higher valence edge in SnSb₂Te₄"}, "standard_errors": {}, "definitions": {"valence_offset_eV": "The film's valence edge less the substrate's.", "conduction_offset_eV": "The film's conduction edge less the substrate's.", "work_of_separation_J_per_m2": "The energy to part the interface into two relaxed slabs, with the film still strained.", "shortest_distance_across_A": "The shortest distance between an atom of the substrate and one of the film.", "interface_dipole_eV": "How far joining raises the film's levels against the substrate's, from where a common vacuum level puts them."}, "search": ["the learned potential PET-MAD, with D3's dispersion, relaxed 32 placings, and has a work of separation of 0.31 J/m² for this one", "SnSb₂Te₄ ends, before relaxing and in one cell of its face, in Te, Sb at 1.7 Å", "La₂Hf₂O₇ ends, before relaxing and in one cell of its face, in O₂, LaHf at 0.3 Å, O₂ at 0.7 Å, La₂Hf₂O₆ at 2.2 Å (the cut goes through a plane of O₄, and leaves it partly filled, with O₂)"], "other_endings": [], "bonding": "shortest distance across 3.19 Å (O–Te, the film's atom first); contacts within 1.17 times their covalent radii and 0.7 Å of both atoms' shortest: Hf–Te 1.2 per nm² at 3.20–3.30 Å, La–Te 1.2 per nm² at 3.35–3.36 Å", "structure": {"cell_A": [[0.0, 7.505, 0.0], [-21.665, 0.0, 0.0], [0.0, 0.0, 60.48]], "symbols": "Te Sb Te Sn Te Sb Te Te Sb Te Sn Te Sb Te Te Sb Te Sn Te Sb Te Te Sb Te Sn Te Sb Te Te Sb Te Sn Te Sb Te Te Sb Te Sn Te Sb Te Te Sb Te Sn Te Sb Te Te Sb Te Sn Te Sb Te Te Sb Te Sn Te Sb Te Te Sb Te Sn Te Sb Te Te Sb Te Sn Te Sb Te Te Sb Te Sn Te Sb Te Te Sb Te Sn Te Sb Te Te Sb Te Sn Te Sb Te Te Sb Te Sn Te Sb Te Te Sb Te Sn Te Sb Te Te Sb Te Sn Te Sb Te Te Sb Te Sn Te Sb Te Te Sb Te Sn Te Sb Te Te Sb Te Sn Te Sb Te O O La Hf O O La La Hf Hf O O O O O O O O O O La La Hf Hf O O O O La La Hf Hf O O O O O O O O O O La La Hf Hf O O O O La La Hf Hf O O O O O O O O O O La La Hf Hf O O O O La La Hf Hf O O O O O O O O O O La La Hf Hf O O O O La La Hf Hf O O O O O O O O La Hf O O O O La Hf O O La La Hf Hf O O O O O O O O O O La La Hf Hf O O O O La La Hf Hf O O O O O O O O O O La La Hf Hf O O O O La La Hf Hf O O O O O O O O O O La La Hf Hf O O O O La La Hf Hf O O O O O O O O O O La La Hf Hf O O O O La La Hf Hf O O O O O O O O La Hf O O", "substrate_atoms": 140, "positions_from_the_learned_potential_A": [[-15.16, 1.25, 6.64], [-17.33, 0.01, 8.3], [-17.33, 2.5, 10.29], [-15.17, 1.25, 12.16], [-17.33, 0.0, 14.04], [-17.33, 2.5, 16.02], [-15.17, 1.25, 17.67], [-17.33, 0.0, 20.75], [-17.33, 2.5, 22.41], [-15.17, 1.25, 24.38], [-17.33, -0.0, 26.26], [-17.35, 2.52, 28.11], [-15.23, 1.21, 30.09], [-15.24, 3.72, 31.61], [-17.33, 5.01, 6.64], [-19.49, 3.76, 8.3], [-19.5, 6.26, 10.29], [-17.33, 5.0, 12.16], [-19.5, 3.75, 14.04], [-19.5, 6.25, 16.02], [-17.33, 5.0, 17.67], [-19.5, 3.75, 20.75], [-19.5, 6.25, 22.41], [-17.33, 5.0, 24.38], [-19.5, 3.75, 26.26], [-19.49, 6.29, 28.14], [-17.43, 5.1, 30.09], [-17.37, 0.03, 31.84], [-10.83, 1.25, 6.64], [-12.99, 0.01, 8.3], [-13.0, 2.5, 10.29], [-10.83, 1.25, 12.16], [-13.0, 0.0, 14.04], [-13.0, 2.5, 16.02], [-10.83, 1.25, 17.67], [-13.0, 0.0, 20.75], [-13.0, 2.5, 22.41], [-10.83, 1.25, 24.38], [-13.0, -0.0, 26.26], [-12.99, 2.48, 28.15], [-10.8, 1.33, 30.19], [-10.92, 3.78, 31.88], [-13.0, 5.01, 6.64], [-15.16, 3.76, 8.3], [-15.17, 6.26, 10.29], [-13.0, 5.0, 12.16], [-15.17, 3.75, 14.04], [-15.17, 6.25, 16.02], [-13.0, 5.0, 17.67], [-15.17, 3.75, 20.75], [-15.17, 6.25, 22.41], [-13.0, 5.0, 24.38], [-15.17, 3.75, 26.26], [-15.17, 6.23, 28.11], [-13.01, 4.98, 30.06], [-13.12, 7.46, 31.75], [-6.5, 1.25, 6.64], [-8.66, 0.01, 8.3], [-8.67, 2.5, 10.29], [-6.5, 1.25, 12.16], [-8.67, 0.0, 14.04], [-8.67, 2.5, 16.02], [-6.5, 1.25, 17.67], [-8.67, 0.0, 20.75], [-8.67, 2.5, 22.41], [-6.5, 1.25, 24.38], [-8.67, -0.0, 26.26], [-8.68, 2.51, 28.29], [-6.56, 1.37, 30.2], [-6.45, 3.81, 31.88], [-8.66, 5.01, 6.64], [-10.83, 3.76, 8.3], [-10.83, 6.26, 10.29], [-8.67, 5.0, 12.16], [-10.83, 3.75, 14.04], [-10.83, 6.25, 16.02], [-8.67, 5.0, 17.67], [-10.83, 3.75, 20.75], [-10.83, 6.25, 22.41], [-8.67, 5.0, 24.38], [-10.83, 3.75, 26.26], [-10.81, 6.26, 28.19], [-8.65, 5.13, 30.2], [-8.66, 0.08, 31.91], [-2.16, 1.25, 6.64], [-4.33, 0.01, 8.3], [-4.33, 2.5, 10.29], [-2.17, 1.25, 12.16], [-4.33, 0.0, 14.04], [-4.33, 2.5, 16.02], [-2.17, 1.25, 17.67], [-4.33, 0.0, 20.75], [-4.33, 2.5, 22.41], [-2.17, 1.25, 24.38], [-4.33, -0.0, 26.26], [-4.34, 2.47, 28.13], [-2.1, 1.17, 30.02], [-2.08, 3.72, 31.58], [-4.33, 5.01, 6.64], [-6.5, 3.76, 8.3], [-6.5, 6.26, 10.29], [-4.33, 5.0, 12.16], [-6.5, 3.75, 14.04], [-6.5, 6.25, 16.02], [-4.33, 5.0, 17.67], [-6.5, 3.75, 20.75], [-6.5, 6.25, 22.41], [-4.33, 5.0, 24.38], [-6.5, 3.75, 26.26], [-6.54, 6.26, 28.21], [-4.36, 4.99, 30.06], [-4.21, 7.46, 31.69], [-19.5, 1.25, 6.64], [-21.66, 0.01, 8.3], [-0.0, 2.5, 10.29], [-19.5, 1.25, 12.16], [-21.66, 0.0, 14.04], [-0.0, 2.5, 16.02], [-19.5, 1.25, 17.67], [-21.66, 0.0, 20.75], [-21.66, 2.5, 22.41], [-19.5, 1.25, 24.38], [0.0, 0.0, 26.26], [-21.64, 2.52, 28.1], [-19.49, 1.29, 30.16], [-19.5, 3.8, 31.81], [-21.66, 5.01, 6.64], [-2.16, 3.76, 8.3], [-2.17, 6.26, 10.29], [-21.66, 5.0, 12.16], [-2.17, 3.75, 14.04], [-2.17, 6.25, 16.02], [-0.0, 5.0, 17.67], [-2.17, 3.75, 20.75], [-2.17, 6.25, 22.41], [-0.0, 5.0, 24.38], [-2.17, 3.75, 26.26], [-2.16, 6.23, 28.11], [-21.56, 5.06, 30.06], [-21.64, 7.5, 31.79], [-4.62, 5.56, 53.84], [-4.63, 1.43, 53.84], [-3.16, 3.52, 53.63], [-3.51, 7.26, 53.49], [-12.83, 1.2, 53.25], [-12.82, 5.8, 53.25], [-6.05, 1.66, 51.87], [-6.05, 5.35, 51.85], [-11.58, 1.53, 51.69], [-11.58, 5.47, 51.69], [-4.41, 3.5, 51.8], [-7.25, 7.25, 51.73], [-10.63, 7.26, 51.8], [-11.93, 3.5, 52.11], [-4.21, 7.25, 51.68], [-7.59, 3.5, 51.76], [-2.0, 1.33, 50.19], [-10.08, 1.96, 50.3], [-10.08, 5.04, 50.29], [-2.0, 5.68, 50.19], [-8.73, 7.26, 50.02], [-3.49, 3.5, 49.74], [-3.39, 7.26, 49.79], [-8.68, 3.5, 49.98], [-4.66, 5.7, 49.49], [-7.38, 5.04, 49.49], [-7.39, 1.97, 49.49], [-4.66, 1.31, 49.49], [-11.45, 5.38, 47.96], [-11.45, 1.63, 47.96], [-6.04, 5.38, 47.96], [-6.04, 1.63, 47.96], [-10.09, 7.25, 47.96], [-1.98, 3.5, 47.96], [-5.16, 3.5, 47.96], [-6.91, 7.26, 47.97], [-9.61, 3.5, 47.96], [-2.46, 7.25, 47.96], [-7.39, 5.05, 46.41], [-4.68, 5.71, 46.41], [-4.69, 1.29, 46.4], [-7.39, 1.96, 46.4], [-3.33, 3.5, 46.06], [-8.74, 7.26, 46.06], [-8.74, 3.5, 46.06], [-3.33, 7.26, 46.06], [-10.1, 1.96, 45.72], [-1.97, 1.29, 45.72], [-1.97, 5.71, 45.72], [-10.1, 5.04, 45.72], [-6.04, 1.63, 44.16], [-6.04, 5.38, 44.16], [-11.45, 1.63, 44.16], [-11.45, 5.38, 44.16], [-4.67, 3.5, 44.16], [-7.4, 7.25, 44.16], [-10.57, 7.25, 44.16], [-12.33, 3.5, 44.17], [-4.19, 7.25, 44.16], [-7.88, 3.5, 44.16], [-12.8, 1.29, 42.6], [-10.1, 1.96, 42.61], [-10.1, 5.05, 42.6], [-12.8, 5.71, 42.6], [-8.74, 7.26, 42.26], [-3.33, 3.5, 42.26], [-3.33, 7.26, 42.26], [-8.74, 3.5, 42.26], [-4.68, 5.71, 41.92], [-7.39, 5.05, 41.92], [-7.39, 1.96, 41.92], [-4.69, 1.29, 41.92], [-11.36, 5.34, 40.35], [-11.36, 1.66, 40.36], [-6.09, 5.39, 40.37], [-6.09, 1.61, 40.37], [-10.05, 7.25, 40.33], [-12.79, 3.5, 40.39], [-5.17, 3.5, 40.39], [-6.9, 7.25, 40.42], [-9.6, 3.5, 40.34], [-2.44, 7.26, 40.37], [-7.41, 5.05, 38.84], [-4.67, 5.72, 38.87], [-4.67, 1.3, 38.86], [-7.41, 1.96, 38.85], [-3.49, 3.51, 38.64], [-8.75, 7.25, 38.25], [-8.67, 3.5, 38.3], [-3.38, 7.25, 38.56], [-10.07, 1.95, 38.06], [-12.83, 1.35, 38.16], [-12.83, 5.65, 38.15], [-10.08, 5.05, 38.06], [-6.02, 1.65, 36.52], [-6.04, 5.35, 36.47], [-11.57, 1.53, 36.66], [-11.58, 5.47, 36.65], [-4.44, 3.52, 36.61], [-7.27, 7.25, 36.56], [-10.62, 7.25, 36.53], [-11.8, 3.5, 36.19], [-4.2, 7.24, 36.66], [-7.6, 3.5, 36.56], [-12.83, 1.23, 35.13], [-12.84, 5.77, 35.11], [-3.2, 3.5, 34.7], [-3.54, 7.26, 34.81], [-4.69, 5.55, 34.55], [-4.69, 1.48, 34.59], [-15.45, 5.56, 53.84], [-15.46, 1.43, 53.84], [-13.99, 3.52, 53.63], [-14.35, 7.26, 53.49], [-1.99, 1.2, 53.25], [-1.99, 5.8, 53.25], [-16.88, 1.66, 51.87], [-16.88, 5.35, 51.85], [-0.75, 1.53, 51.69], [-0.75, 5.47, 51.69], [-15.24, 3.5, 51.8], [-18.09, 7.25, 51.73], [-21.46, 7.26, 51.8], [-1.1, 3.5, 52.11], [-15.04, 7.25, 51.68], [-18.42, 3.5, 51.76], [-12.84, 1.33, 50.19], [-20.91, 1.96, 50.3], [-20.91, 5.04, 50.29], [-12.84, 5.68, 50.19], [-19.56, 7.26, 50.02], [-14.32, 3.5, 49.74], [-14.22, 7.26, 49.79], [-19.51, 3.5, 49.98], [-15.49, 5.7, 49.49], [-18.22, 5.04, 49.49], [-18.22, 1.97, 49.49], [-15.49, 1.31, 49.49], [-0.62, 5.38, 47.96], [-0.62, 1.63, 47.96], [-16.87, 5.38, 47.96], [-16.87, 1.63, 47.96], [-20.92, 7.25, 47.96], [-12.82, 3.5, 47.96], [-15.99, 3.5, 47.96], [-17.74, 7.26, 47.97], [-20.44, 3.5, 47.96], [-13.29, 7.25, 47.96], [-18.22, 5.05, 46.41], [-15.51, 5.71, 46.41], [-15.52, 1.29, 46.4], [-18.22, 1.96, 46.4], [-14.16, 3.5, 46.06], [-19.58, 7.26, 46.06], [-19.58, 3.5, 46.06], [-14.16, 7.26, 46.06], [-20.93, 1.96, 45.72], [-12.8, 1.29, 45.72], [-12.8, 5.71, 45.72], [-20.94, 5.04, 45.72], [-16.87, 1.63, 44.16], [-16.87, 5.38, 44.16], [-0.62, 1.63, 44.16], [-0.62, 5.38, 44.16], [-15.5, 3.5, 44.16], [-18.23, 7.25, 44.16], [-21.4, 7.25, 44.16], [-1.5, 3.5, 44.17], [-15.03, 7.25, 44.16], [-18.71, 3.5, 44.16], [-1.97, 1.29, 42.6], [-20.93, 1.96, 42.61], [-20.93, 5.05, 42.6], [-1.97, 5.71, 42.6], [-19.58, 7.26, 42.26], [-14.16, 3.5, 42.26], [-14.16, 7.26, 42.26], [-19.58, 3.5, 42.26], [-15.51, 5.71, 41.92], [-18.22, 5.05, 41.92], [-18.22, 1.96, 41.92], [-15.52, 1.29, 41.92], [-0.51, 5.34, 40.34], [-0.5, 1.66, 40.34], [-16.92, 5.39, 40.37], [-16.92, 1.61, 40.36], [-20.87, 7.25, 40.31], [-1.94, 3.5, 40.4], [-16.0, 3.5, 40.38], [-17.72, 7.25, 40.43], [-20.43, 3.5, 40.33], [-13.27, 7.26, 40.37], [-18.24, 5.05, 38.84], [-15.51, 5.71, 38.85], [-15.51, 1.29, 38.84], [-18.25, 1.95, 38.84], [-14.34, 3.5, 38.62], [-19.58, 7.26, 38.2], [-19.48, 3.5, 38.27], [-14.21, 7.26, 38.55], [-20.91, 1.97, 38.0], [-2.0, 1.35, 38.14], [-2.0, 5.66, 38.15], [-20.9, 5.04, 38.0], [-16.81, 1.65, 36.41], [-16.79, 5.36, 36.46], [-0.77, 1.54, 36.62], [-0.77, 5.47, 36.63], [-15.18, 3.49, 36.53], [-18.05, 7.25, 36.55], [-21.47, 7.26, 36.5], [-1.07, 3.51, 36.18], [-14.97, 7.26, 36.64], [-18.37, 3.5, 36.55], [-2.04, 1.2, 35.09], [-2.04, 5.82, 35.11], [-13.87, 3.46, 34.67], [-14.32, 7.24, 34.77], [-15.5, 5.61, 34.51], [-15.46, 1.42, 34.5]], "relaxed_positions_A": [[-15.16, 1.25, 6.64], [-17.33, 0.01, 8.3], [-17.33, 2.5, 10.29], [-15.17, 1.25, 12.16], [-17.33, 0.0, 14.04], [-17.33, 2.5, 16.02], [-15.17, 1.25, 17.67], [-17.33, 0.0, 20.75], [-17.33, 2.5, 22.41], [-15.17, 1.25, 24.38], [-17.33, 0.0, 26.26], [-17.35, 2.51, 28.14], [-15.19, 1.25, 30.12], [-15.23, 3.75, 31.65], [-17.33, 5.01, 6.64], [-19.49, 3.76, 8.3], [-19.5, 6.26, 10.29], [-17.33, 5.0, 12.16], [-19.5, 3.75, 14.04], [-19.5, 6.25, 16.02], [-17.33, 5.0, 17.67], [-19.5, 3.75, 20.75], [-19.5, 6.25, 22.41], [-17.33, 5.0, 24.38], [-19.5, 3.75, 26.26], [-19.49, 6.3, 28.15], [-17.4, 5.11, 30.12], [-17.31, 0.02, 31.87], [-10.83, 1.25, 6.64], [-12.99, 0.01, 8.3], [-13.0, 2.5, 10.29], [-10.83, 1.25, 12.16], [-13.0, 0.0, 14.04], [-13.0, 2.5, 16.02], [-10.83, 1.25, 17.67], [-13.0, 0.0, 20.75], [-13.0, 2.5, 22.41], [-10.83, 1.25, 24.38], [-13.0, 0.0, 26.26], [-12.99, 2.48, 28.16], [-10.8, 1.32, 30.18], [-10.89, 3.78, 31.84], [-13.0, 5.01, 6.64], [-15.16, 3.76, 8.3], [-15.17, 6.26, 10.29], [-13.0, 5.0, 12.16], [-15.17, 3.75, 14.04], [-15.17, 6.25, 16.02], [-13.0, 5.0, 17.67], [-15.17, 3.75, 20.75], [-15.17, 6.25, 22.41], [-13.0, 5.0, 24.38], [-15.17, 3.75, 26.26], [-15.17, 6.23, 28.13], [-13.01, 5.01, 30.1], [-13.05, 7.5, 31.77], [-6.5, 1.25, 6.64], [-8.66, 0.01, 8.3], [-8.67, 2.5, 10.29], [-6.5, 1.25, 12.16], [-8.67, 0.0, 14.04], [-8.67, 2.5, 16.02], [-6.5, 1.25, 17.67], [-8.67, 0.0, 20.75], [-8.67, 2.5, 22.41], [-6.5, 1.25, 24.38], [-8.67, 0.0, 26.26], [-8.67, 2.52, 28.23], [-6.55, 1.38, 30.18], [-6.45, 3.81, 31.86], [-8.66, 5.01, 6.64], [-10.83, 3.76, 8.3], [-10.83, 6.26, 10.29], [-8.67, 5.0, 12.16], [-10.83, 3.75, 14.04], [-10.83, 6.25, 16.02], [-8.67, 5.0, 17.67], [-10.83, 3.75, 20.75], [-10.83, 6.25, 22.41], [-8.67, 5.0, 24.38], [-10.83, 3.75, 26.26], [-10.81, 6.26, 28.18], [-8.63, 5.08, 30.19], [-8.65, 0.07, 31.85], [-2.16, 1.25, 6.64], [-4.33, 0.01, 8.3], [-4.33, 2.5, 10.29], [-2.17, 1.25, 12.16], [-4.33, 0.0, 14.04], [-4.33, 2.5, 16.02], [-2.17, 1.25, 17.67], [-4.33, 0.0, 20.75], [-4.33, 2.5, 22.41], [-2.17, 1.25, 24.38], [-4.33, 0.0, 26.26], [-4.34, 2.48, 28.14], [-2.14, 1.2, 30.06], [-2.1, 3.76, 31.57], [-4.33, 5.01, 6.64], [-6.5, 3.76, 8.3], [-6.5, 6.26, 10.29], [-4.33, 5.0, 12.16], [-6.5, 3.75, 14.04], [-6.5, 6.25, 16.02], [-4.33, 5.0, 17.67], [-6.5, 3.75, 20.75], [-6.5, 6.25, 22.41], [-4.33, 5.0, 24.38], [-6.5, 3.75, 26.26], [-6.54, 6.26, 28.19], [-4.35, 5.05, 30.1], [-4.27, 7.5, 31.73], [-19.5, 1.25, 6.64], [-21.66, 0.01, 8.3], [-0.0, 2.5, 10.29], [-19.5, 1.25, 12.16], [-21.66, 0.0, 14.04], [0.0, 2.5, 16.02], [-19.5, 1.25, 17.67], [-21.66, 0.0, 20.75], [-21.66, 2.5, 22.41], [-19.5, 1.25, 24.38], [0.0, 0.0, 26.26], [-21.64, 2.51, 28.12], [-19.46, 1.26, 30.22], [-19.48, 3.8, 31.82], [-21.66, 5.01, 6.64], [-2.16, 3.76, 8.3], [-2.17, 6.26, 10.29], [-21.66, 5.0, 12.16], [-2.17, 3.75, 14.04], [-2.17, 6.25, 16.02], [0.0, 5.0, 17.67], [-2.17, 3.75, 20.75], [-2.17, 6.25, 22.41], [0.0, 5.0, 24.38], [-2.17, 3.75, 26.26], [-2.16, 6.23, 28.13], [-21.56, 5.07, 30.09], [-21.67, 7.52, 31.81], [-4.63, 5.56, 53.85], [-4.64, 1.44, 53.85], [-3.16, 3.52, 53.64], [-3.52, 7.26, 53.49], [-12.83, 1.2, 53.26], [-12.83, 5.8, 53.26], [-6.06, 1.66, 51.87], [-6.06, 5.35, 51.86], [-11.59, 1.54, 51.7], [-11.59, 5.48, 51.69], [-4.41, 3.5, 51.8], [-7.26, 7.26, 51.74], [-10.64, 7.26, 51.81], [-11.94, 3.51, 52.12], [-4.21, 7.25, 51.68], [-7.59, 3.5, 51.77], [-2.01, 1.33, 50.19], [-10.09, 1.97, 50.3], [-10.09, 5.04, 50.3], [-2.01, 5.68, 50.19], [-8.73, 7.26, 50.02], [-3.49, 3.51, 49.75], [-3.39, 7.26, 49.8], [-8.69, 3.5, 49.99], [-4.67, 5.7, 49.49], [-7.39, 5.04, 49.5], [-7.39, 1.97, 49.49], [-4.67, 1.31, 49.49], [-11.46, 5.38, 47.97], [-11.46, 1.63, 47.97], [-6.04, 5.38, 47.97], [-6.04, 1.63, 47.97], [-10.09, 7.26, 47.97], [-1.99, 3.51, 47.97], [-5.16, 3.51, 47.97], [-6.92, 7.26, 47.97], [-9.62, 3.5, 47.97], [-2.47, 7.25, 47.97], [-7.39, 5.05, 46.41], [-4.69, 5.72, 46.41], [-4.69, 1.3, 46.41], [-7.39, 1.96, 46.41], [-3.33, 3.51, 46.07], [-8.75, 7.26, 46.07], [-8.75, 3.51, 46.07], [-3.33, 7.26, 46.07], [-10.1, 1.96, 45.73], [-1.98, 1.3, 45.73], [-1.98, 5.72, 45.73], [-10.11, 5.05, 45.73], [-6.04, 1.63, 44.17], [-6.04, 5.38, 44.17], [-11.46, 1.63, 44.17], [-11.46, 5.38, 44.17], [-4.68, 3.5, 44.17], [-7.41, 7.26, 44.17], [-10.58, 7.26, 44.17], [-12.33, 3.51, 44.17], [-4.2, 7.26, 44.17], [-7.88, 3.5, 44.17], [-12.81, 1.3, 42.61], [-10.1, 1.96, 42.61], [-10.11, 5.05, 42.61], [-12.81, 5.72, 42.61], [-8.75, 7.26, 42.27], [-3.33, 3.51, 42.27], [-3.33, 7.26, 42.27], [-8.75, 3.51, 42.27], [-4.69, 5.71, 41.93], [-7.39, 5.05, 41.93], [-7.39, 1.97, 41.93], [-4.69, 1.29, 41.93], [-11.37, 5.35, 40.38], [-11.37, 1.66, 40.38], [-6.09, 5.39, 40.38], [-6.09, 1.62, 40.38], [-10.06, 7.26, 40.32], [-12.79, 3.5, 40.38], [-5.18, 3.51, 40.39], [-6.91, 7.26, 40.41], [-9.59, 3.51, 40.34], [-2.43, 7.26, 40.37], [-7.41, 5.05, 38.83], [-4.68, 5.72, 38.87], [-4.69, 1.29, 38.86], [-7.4, 1.96, 38.83], [-3.49, 3.51, 38.64], [-8.75, 7.26, 38.27], [-8.67, 3.51, 38.31], [-3.38, 7.26, 38.57], [-10.08, 1.96, 38.05], [-12.84, 1.36, 38.14], [-12.85, 5.66, 38.13], [-10.08, 5.05, 38.05], [-6.03, 1.65, 36.53], [-6.04, 5.36, 36.49], [-11.57, 1.54, 36.66], [-11.57, 5.47, 36.65], [-4.46, 3.52, 36.6], [-7.28, 7.26, 36.55], [-10.63, 7.26, 36.52], [-11.81, 3.5, 36.18], [-4.21, 7.26, 36.66], [-7.61, 3.51, 36.55], [-12.82, 1.23, 35.1], [-12.83, 5.78, 35.09], [-3.17, 3.5, 34.74], [-3.52, 7.26, 34.83], [-4.66, 5.56, 34.5], [-4.66, 1.47, 34.53], [-15.46, 5.56, 53.85], [-15.47, 1.44, 53.85], [-13.99, 3.52, 53.64], [-14.35, 7.26, 53.49], [-2.0, 1.2, 53.26], [-2.0, 5.8, 53.26], [-16.89, 1.66, 51.87], [-16.89, 5.35, 51.86], [-0.75, 1.54, 51.7], [-0.75, 5.48, 51.69], [-15.25, 3.5, 51.8], [-18.09, 7.26, 51.74], [-21.47, 7.26, 51.81], [-1.11, 3.51, 52.12], [-15.05, 7.25, 51.68], [-18.43, 3.5, 51.77], [-12.84, 1.33, 50.19], [-20.92, 1.97, 50.3], [-20.92, 5.04, 50.3], [-12.84, 5.68, 50.19], [-19.56, 7.26, 50.02], [-14.33, 3.51, 49.75], [-14.23, 7.26, 49.8], [-19.52, 3.5, 49.99], [-15.5, 5.7, 49.49], [-18.22, 5.04, 49.5], [-18.23, 1.97, 49.49], [-15.5, 1.31, 49.49], [-0.63, 5.38, 47.97], [-0.63, 1.63, 47.97], [-16.87, 5.38, 47.97], [-16.87, 1.63, 47.97], [-20.93, 7.26, 47.97], [-12.82, 3.51, 47.97], [-15.99, 3.51, 47.97], [-17.75, 7.26, 47.97], [-20.45, 3.5, 47.97], [-13.3, 7.25, 47.97], [-18.23, 5.05, 46.41], [-15.52, 5.72, 46.41], [-15.52, 1.3, 46.41], [-18.22, 1.96, 46.41], [-14.17, 3.51, 46.07], [-19.58, 7.26, 46.07], [-19.58, 3.51, 46.07], [-14.16, 7.26, 46.07], [-20.94, 1.96, 45.73], [-12.81, 1.3, 45.73], [-12.81, 5.72, 45.73], [-20.94, 5.05, 45.73], [-16.87, 1.63, 44.17], [-16.87, 5.38, 44.17], [-0.63, 1.63, 44.17], [-0.63, 5.38, 44.17], [-15.51, 3.5, 44.17], [-18.24, 7.26, 44.17], [-21.41, 7.26, 44.17], [-1.5, 3.51, 44.17], [-15.03, 7.26, 44.17], [-18.72, 3.5, 44.17], [-1.98, 1.3, 42.61], [-20.94, 1.96, 42.61], [-20.94, 5.05, 42.61], [-1.97, 5.72, 42.61], [-19.58, 7.26, 42.27], [-14.17, 3.51, 42.27], [-14.17, 7.26, 42.27], [-19.58, 3.51, 42.27], [-15.52, 5.71, 41.93], [-18.23, 5.05, 41.93], [-18.22, 1.97, 41.93], [-15.52, 1.29, 41.93], [-0.52, 5.35, 40.37], [-0.52, 1.66, 40.37], [-16.93, 5.39, 40.37], [-16.93, 1.62, 40.37], [-20.87, 7.26, 40.3], [-1.94, 3.51, 40.39], [-16.01, 3.51, 40.38], [-17.73, 7.26, 40.41], [-20.42, 3.5, 40.33], [-13.27, 7.26, 40.37], [-18.24, 5.06, 38.82], [-15.52, 5.72, 38.84], [-15.52, 1.29, 38.84], [-18.24, 1.95, 38.83], [-14.33, 3.5, 38.63], [-19.58, 7.26, 38.23], [-19.49, 3.51, 38.28], [-14.21, 7.26, 38.56], [-20.91, 1.97, 38.0], [-2.01, 1.35, 38.13], [-2.01, 5.66, 38.14], [-20.91, 5.04, 38.0], [-16.82, 1.65, 36.46], [-16.82, 5.37, 36.47], [-0.76, 1.54, 36.63], [-0.76, 5.47, 36.64], [-15.22, 3.51, 36.54], [-18.07, 7.26, 36.53], [-21.48, 7.26, 36.5], [-1.07, 3.51, 36.19], [-15.0, 7.26, 36.64], [-18.39, 3.51, 36.54], [-2.02, 1.2, 35.07], [-2.02, 5.81, 35.09], [-13.88, 3.48, 34.71], [-14.32, 7.25, 34.8], [-15.48, 5.62, 34.45], [-15.45, 1.43, 34.45]], "largest_force_eV_per_A": 0.078}, "notes_on_the_results": {"warnings": ["La₂Hf₂O₇'s bare levels, and so the dipole, are those of its partly filled plane, and may be far from a real surface's. So may the line-up, where the crystals hardly bond."]}, "run_times": ["structure search with the learned potential PET-MAD and D3 (360 atoms): 918 s on 16 vCPUs (AMD EPYC).", "r²SCAN+rVV10 potentials and edges of a bulk crystal in our DFT code, 2 runs (7 to 22 atoms): 6 to 9 s each on 16 vCPUs (AMD EPYC).", "HSE06 band edges of a bulk crystal in our DFT code (7 atoms): 11 s on 16 vCPUs (AMD EPYC).", "HSE06 band edges of a bulk crystal in our DFT code (22 atoms): 20 s on 60 vCPUs (AMD EPYC).", "r²SCAN+rVV10 relaxation of a slab in our DFT code, 2 runs (360 atoms): 1,443 to 4,548 s each on 60 vCPUs (Intel Xeon).", "r²SCAN+rVV10 single point of a slab in our DFT code (360 atoms): 1,136 s on 60 vCPUs (Intel Xeon).", "r²SCAN+rVV10 relaxation of a slab in our DFT code, 2 runs (140 to 220 atoms): 187 to 501 s each on 16 vCPUs (AMD EPYC, Intel Xeon).", "r²SCAN+rVV10 single point of a slab in our DFT code, 2 runs (140 to 220 atoms): 180 to 465 s each on 16 vCPUs (AMD EPYC, Intel Xeon)."]}